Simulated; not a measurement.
{"series": "Pairs of a vacancy of Si with a defect on a site of Si in silicon, at the charge -2", "what_changes": "the partner", "about": "These values are gathered from the members' own records, and the series may have further members that aren't given here. A pair of members is compared in the methods that have both. The methods disagree on it if two put it in opposite orders, each by more than any stated margin, and it's otherwise too close to tell if one is within that margin. Signs are counted likewise. A percentage is null where the mean size is within the margin. Agreement between methods doesn't show that they're right.", "quantities": [{"quantity": "the relaxation volume with the Fermi level tied to the valence band's edge, in Å³", "methods_and_checks": ["Plane-wave PAW DFT, from supercells' stresses, with each method on its own lattice. Against measurements, and as a share of their mean size, HSE06 missed the volumes of 12 dopants in Si, Ge, GaAs and diamond by 20% on average, the pressure shifts of 16 levels in Si, Ge, GaAs and InP by 19%, and the traceless dipoles of 6 defects in Si and diamond by 26%, with every clear sign right. Most of those levels' shifts are largely the band's own. No other host was checked, and so no oxide or nitride."], "members": [{"member": "Pt on a site of Si", "HSE06": -41.3, "DD-r²SCAN": -40.4, "r²SCAN": -40.2}, {"member": "Zn on a site of Si", "note": "The stress and the energies under pressure disagree on this volume.", "HSE06": -11.8, "DD-r²SCAN": -10.2, "r²SCAN": -10.7}], "agreement": {"margin": 0.7, "all methods": {"on_each_member's_sign": {"agree": 2, "disagree": 0}, "on_each_pair's_order": {"agree": 1, "disagree": 0}}, "DD-r²SCAN against HSE06": {"on_each_member's_sign": {"agree": 2, "disagree": 0}, "on_each_pair's_order": {"agree": 1, "disagree": 0}, "mean_difference": 1.25, "mean_absolute_difference_as_percent_of_the_mean_size": 4.7, "mean_absolute_difference_in_changes_between_members_as_percent_of_their_mean_size": 2.4}, "r²SCAN against HSE06": {"on_each_member's_sign": {"agree": 2, "disagree": 0}, "on_each_pair's_order": {"agree": 1, "disagree": 0}, "mean_difference": 1.1, "mean_absolute_difference_as_percent_of_the_mean_size": 4.1, "mean_absolute_difference_in_changes_between_members_as_percent_of_their_mean_size": 0.0}}}]}